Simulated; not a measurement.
{"formula": "Sc8O3N5", "space_group": "R-3m", "property": "plasma frequency and Fermi velocity", "method": {"name": "r²SCAN", "program": "The DFT code and BoltzTraP2 26.3.1", "known_error": "In our tests on 28 metals, its plasma frequencies missed the measured ones by 13% in the median and were mostly too high, most of all in the magnets Fe and FeSn, at 1.7 and 2.6 times the measured."}, "notes": ["BoltzTraP2 interpolated the bands from 891 irreducible k-points. The sums over the Fermi surface are at 300 K, without spin–orbit coupling. The plasma frequency is Drude's, unscreened. All electrons are taken to have one mean free path λ, which isn't calculated. Correlations that make electrons heavier are left out."], "structure": {"cell": {"a": 6.325, "c": 15.513}, "sites": [["Sc", "6c", 0, 0, 0.2536], ["Sc", "18h", 0.1644, 0.8356, 0.5856], ["O", "9d", 0.5, 0, 0.5], ["N", "3a", 0, 0, 0], ["N", "3b", 0, 0, 0.5], ["N", "9e", 0.5, 0, 0]], "relaxed_in": "r²SCAN", "starting_structure": "a guess, made by putting other elements into another crystal's structure, and relaxing or resizing it with learned potentials"}, "values": {"plasma_frequency_eV": 5.46, "rms_fermi_velocity_1e5_m_per_s": 7.67, "resistivity_times_mean_free_path_1e-16_ohm_m2": 12.8, "lowest_plasma_frequency_eV": 5.3, "highest_plasma_frequency_eV": 5.54, "resistivity_times_mean_free_path_along_best_axis_1e-16_ohm_m2": 12.6, "resistivity_times_mean_free_path_along_worst_axis_1e-16_ohm_m2": 13.2}, "ground_state": {"method": "r²SCAN", "program": "dft", "energy_above_hull_meV_per_atom": 0, "magnetic_order": "none"}, "notes_on_the_results": {"notes": ["The plasma frequency is 5.54 eV in the ab plane and 5.30 along c, with a root mean square of 5.46. On their own k-mesh, these sums have 0.22 states per eV and atom at the Fermi level.", "The resistivity times λ is 12.6 × 10⁻¹⁶ Ω m² in the ab plane and 13.2 along c, with a harmonic mean of 12.8."]}, "run_times": {"this_property": ["r²SCAN single point with band energies, 7 runs (16 atoms, 320 k-points): from 8 s (bands at 49 k-points) to 42 s (bands at 891 k-points) on 16 vCPUs (AMD EPYC), summing to 2.4 min.", "BoltzTraP2, band interpolation and Boltzmann transport, 4 runs (16 atoms, 4 bands): from 6 s (49 irreducible k-points) to 9 s (891 irreducible k-points) on 4 vCPUs, summing to 28 s.", "Together these used 40 vCPU-minutes."]}}